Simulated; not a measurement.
{"formula": "Ca2Ir3O9", "space_group": "Im-3", "property": "altermagnetism and spin splitting", "method": {"name": "r²SCAN", "program": "dft", "known_error": "Its classing of a given order agreed with a second analysis for all 137 antiferromagnets in our tests, so it is as sure as the calculated order and structure."}, "notes": ["These values belong to the calculated collinear order, which may well not be the real one, and another order would have others.", "The values leave out spin–orbit coupling.", "The remaining notes are on the crystal's structure and ground state.", "Without a U, r²SCAN can turn an insulating oxide or halide with moments into a metal.", "The magnetic orders were compared without spin–orbit coupling, which is strong on Ir, and can change which is lowest.", "r²SCAN can give a metal moments that are too large, or that the real one lacks, and can choose the wrong order."], "caution": "The crystal's structure or ground state is in some doubt; see the notes after the results.", "structure": {"cell": {"a": 9.231}, "sites": [["Ca", "8c", 0.25, 0.25, 0.25], ["Ir", "12e", 0.1603, 0, 0.5], ["O", "12d", 0.3645, 0, 0], ["O", "24g", 0, 0.3238, 0.2866]], "relaxed_in": "r²SCAN", "starting_structure": "a guess, made by putting other elements into another crystal's structure, and relaxing or resizing it with learned potentials"}, "values": {"is_altermagnet": false, "largest_spin_moment_within_a_sphere_μB": 0.59}, "ground_state": {"method": "r²SCAN", "program": "dft", "energy_above_hull_meV_per_atom": 65, "magnetic_order": "antiferromagnetic"}, "notes_on_the_results": {"notes": ["In the calculated order, spins are parallel out to 2.96 Å, and opposed in all of the Ir–Ir pairs at 3.47 Å. That leaves out the Ir atoms with smaller moments. The real crystal's pattern can be another.", "It isn't an altermagnet, since a translation takes one spin's atoms to the other's, which makes the two spins' bands the same at every k-point. None of the orders that were searched is one.", "The remaining notes are on the crystal's structure and ground state.", "In its magnetic order, a distortion shifts atoms by up to 0.01 Å, which is averaged out in the structure that is given.", "Spin–orbit coupling takes the ground state's density of states at the Fermi level from 0.23 to 0.51 per eV per atom. So large a change may come from a sharp peak, and is then unreliable.", "Spin–orbit coupling takes the ground state's largest spin moment from 0.59 to 0.24 μB."]}}